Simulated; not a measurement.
{"material": "Sc3OsC4", "structure_type": "space group Immm", "space_group": "Immm (71)", "method": "Plane-wave PAW DFT, on a perfect, fully ordered crystal. r²SCAN, PBEsol and RPBE each relaxed it at 0 K within its space group, and searched its primitive cell for a lower electronic or magnetic state. Each keeps its own lattice. The main method is r²SCAN, whose lattice and moments any further method takes, with no such search. Spin–orbit coupling is left out unless it's named. The values are thermal means at 295 K over the interpolated bands' Fermi surface, of both spins. ρλ is the resistivity times the mean free path if every state has the same path, and at equal specularity and reflection a lower one usually means that walls and grain boundaries cost less. Its mean is that of the mean conductivity. The ballistic conductance is per area of the named plane. Sheets are counted in the double-zone scheme where the space group sticks bands together. These values have no lab check of their own.", "conventional_cell_by_method": {"r²SCAN": {"a_A": 3.3411, "b_A": 4.4723, "c_A": 12.3445}, "PBEsol": {"a_A": 3.3064, "b_A": 4.4512, "c_A": 12.2589}, "RPBE": {"a_A": 3.3875, "b_A": 4.4988, "c_A": 12.4575}}, "primitive_cell_in_r²SCAN": {"vectors_A": [[-1.6705, 2.2361, 6.1723], [1.6705, -2.2361, 6.1723], [1.6705, 2.2361, -6.1723]], "fractional_sites": [["Sc", 0.0, 0.0, 0.0], ["Sc", 0.3092, 0.8092, 0.5], ["Sc", 0.6908, 0.1908, 0.5], ["Os", 0.5, 0.5, 0.0], ["C", 0.7109, 0.3717, 0.3392], ["C", 0.0326, 0.3717, 0.6608], ["C", 0.9674, 0.6283, 0.3392], ["C", 0.2891, 0.6283, 0.6608]]}, "doubts": ["Some of these results are doubtful; see the notes after them."], "by_method": {"r²SCAN": {"rho_lambda_1e-16_ohm_m2": {"along a": 28.9, "along b": 8.67, "along c": 57.7, "mean": 17.9}, "ballistic_conductance_1e15_S_m2": {"(001)": 0.172, "(100)": 0.302, "(010)": 0.659, "(110)": 0.464, "(101)": 0.297, "(011)": 0.624, "(111)": 0.455, "mean over all planes": 0.418}, "area_of_both_spins_per_A2": 17.1, "mean_speed_1e5_m_s": 4.62, "states_per_eV_and_atom": 0.28}, "PBEsol": {"rho_lambda_1e-16_ohm_m2": {"along a": 26.6, "along b": 8.58, "along c": 41.4, "mean": 16.8}, "ballistic_conductance_1e15_S_m2": {"(001)": 0.214, "(100)": 0.322, "(010)": 0.677, "(110)": 0.484, "(101)": 0.322, "(011)": 0.641, "(111)": 0.476, "mean over all planes": 0.446}, "area_of_both_spins_per_A2": 18.2, "mean_speed_1e5_m_s": 4.35, "states_per_eV_and_atom": 0.321}, "RPBE": {"rho_lambda_1e-16_ohm_m2": {"along a": 28.9, "along b": 8.73, "along c": 50.1, "mean": 17.7}, "ballistic_conductance_1e15_S_m2": {"(001)": 0.185, "(100)": 0.3, "(010)": 0.655, "(110)": 0.468, "(101)": 0.298, "(011)": 0.621, "(111)": 0.459, "mean over all planes": 0.423}, "area_of_both_spins_per_A2": 17.2, "mean_speed_1e5_m_s": 4.38, "states_per_eV_and_atom": 0.308}, "r²SCAN with spin–orbit coupling": {"rho_lambda_1e-16_ohm_m2": {"along a": 28.1, "along b": 9.39, "along c": 53.2, "mean": 18.6}, "ballistic_conductance_1e15_S_m2": {"(001)": 0.178, "(100)": 0.299, "(010)": 0.614, "(110)": 0.444, "(101)": 0.296, "(011)": 0.582, "(111)": 0.437, "mean over all planes": 0.402}, "area_of_both_spins_per_A2": 16.4, "mean_speed_1e5_m_s": 4.2, "states_per_eV_and_atom": 0.332}, "LAK": {"rho_lambda_1e-16_ohm_m2": {"along a": 29.9, "along b": 8.71, "along c": 68.3, "mean": 18.4}, "ballistic_conductance_1e15_S_m2": {"(001)": 0.156, "(100)": 0.293, "(010)": 0.652, "(110)": 0.454, "(101)": 0.287, "(011)": 0.617, "(111)": 0.446, "mean over all planes": 0.407}, "area_of_both_spins_per_A2": 16.6, "mean_speed_1e5_m_s": 4.79, "states_per_eV_and_atom": 0.26}, "TASK": {"rho_lambda_1e-16_ohm_m2": {"along a": 30.3, "along b": 8.55, "along c": 61.6, "mean": 18.1}, "ballistic_conductance_1e15_S_m2": {"(001)": 0.165, "(100)": 0.29, "(010)": 0.663, "(110)": 0.463, "(101)": 0.286, "(011)": 0.627, "(111)": 0.454, "mean over all planes": 0.415}, "area_of_both_spins_per_A2": 16.9, "mean_speed_1e5_m_s": 5.02, "states_per_eV_and_atom": 0.253}, "HSE06": {"rho_lambda_1e-16_ohm_m2": {"along a": 28.9, "along b": 8.97, "along c": 108.0, "mean": 19.3}, "ballistic_conductance_1e15_S_m2": {"(001)": 0.119, "(100)": 0.298, "(010)": 0.631, "(110)": 0.438, "(101)": 0.29, "(011)": 0.595, "(111)": 0.429, "mean over all planes": 0.388}, "area_of_both_spins_per_A2": 15.8, "mean_speed_1e5_m_s": 5.43, "states_per_eV_and_atom": 0.217}}, "mean_rho_lambda": {"range_across_methods_as_percent_of_their_mean": 14.0, "over_copper's_in_the_same_functional": {"r²SCAN": 2.73, "PBEsol": 2.58, "RPBE": 2.56, "r²SCAN with spin–orbit coupling": 2.83, "LAK": 2.79, "TASK": 2.75, "HSE06": 2.93}}, "sheets_in_r²SCAN_at_0_K_with_at_least_1_percent_of_the_area": [{"copies": 1, "form": "open", "percent_of_the_area": 50.0, "mean_speed_1e5_m_s": 4.9}, {"copies": 1, "form": "open", "percent_of_the_area": 45.0, "mean_speed_1e5_m_s": 4.13}, {"copies": 1, "form": "closed, around holes", "percent_of_the_area": 4.9, "mean_speed_1e5_m_s": 6.35}], "percent_of_the_projected_states_within_0.1_eV_of_the_Fermi_level_in_r²SCAN": {"Sc s": 1, "Sc p": 1, "Sc d": 33, "Os s": 1, "Os p": 1, "Os d": 26, "C s": 1, "C p": 37}, "notes_on_the_results": {"doubts": ["In r²SCAN, PBEsol, RPBE and r²SCAN with spin–orbit coupling the program warned that its phonons hadn't converged with their meshes.", "Its lattice has imaginary harmonic phonons at 295 K in r²SCAN, PBEsol, RPBE and r²SCAN with spin–orbit coupling, of up to 18i meV. Whether the real crystal keeps this structure wasn't calculated."]}, "run_times": ["relaxation of the crystal, with no result as it ran out of memory, 2 runs: 512 to 1,267 s each on 32 vCPUs (Intel Xeon).", "r²SCAN relaxation of the crystal, with a search for lower electronic states, in the DFT code (8 atoms): 132 s on one H100.", "PBEsol relaxation of the crystal, with a search for lower electronic states, in the DFT code (8 atoms): 829 s on 32 vCPUs (Intel Xeon).", "RPBE relaxation of the crystal, with a search for lower electronic states, in the DFT code (8 atoms): 85 s on one H100.", "r²SCAN Fermi surface, in the DFT code (8 atoms): 187 s on 16 vCPUs (Intel Xeon 6975P-C).", "PBEsol Fermi surface, in the DFT code (8 atoms): 47 s on 16 vCPUs (Intel Xeon 6975P-C).", "RPBE Fermi surface, in the DFT code (8 atoms): 52 s on 16 vCPUs (Intel Xeon 6975P-C).", "r²SCAN with spin–orbit coupling Fermi surface, in the DFT code (8 atoms): 238 s on 16 vCPUs (Intel Xeon 6975P-C).", "LAK Fermi surface, in the DFT code (8 atoms): 86 s on 16 vCPUs (Intel Xeon 6975P-C).", "TASK Fermi surface, in the DFT code (8 atoms): 68 s on 16 vCPUs (Intel Xeon 6975P-C).", "HSE06 Fermi surface, in the DFT code (8 atoms): 258 s on 16 vCPUs (Intel Xeon 6975P-C)."]}